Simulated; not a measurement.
{"material": "Fm-3m Cs₂PtCl₆(110) on P4mm BaTiO₃(110)", "family": "junctions of semiconductors and insulators", "design": {"substrate": "BaTiO3", "film": "Cs2PtCl6", "fit": 1}, "method": "One abrupt interface between two stoichiometric slabs in vacuum, at 0 K, with the film strained to the substrate. Indices are on the axes of each space group's standard setting. Each crystal was relaxed beforehand in r²SCAN+rVV10 in VASP. The learned potential PET-MAD ranked its faces and endings, and with D3 chose the arrangement, and but for magnetic metals and some other magnets set the film's thinning and inner displacements and each slab's far face, which DFT holds as they are. r²SCAN+rVV10 in our DFT code (PAW, 480 eV, dipole correction) relaxed up to 6 Å on each side of the interface, and the same atoms of each slab alone, for up to three pairs of endings. The values are those of the pair with the highest work of separation less the cost of its two cuts, which is the potential's less what the bare slabs gain in DFT. Band edges are those of the unstrained bulk crystals in HSE06, plus any spin–orbit shift from r²SCAN in VASP, lined up by the atoms' potentials in each slab's middle, and followed to the interface along any field there.", "check_against_measurements": {"summary": "The valence offsets were compared with published measurements on 103 pairs, whatever face was measured, and the conduction offsets on 40, many of them derived from measured gaps. They were 0.91 and 0.93 eV off (root mean square). Half of the valence offsets were within 0.38 eV, but 19 missed by over 1 eV, and the worst by 3.9 eV. Sorted afterwards, those with a face that is said to be made neutral by a partly filled plane, or with a warning of a field, did no better than predicting no change, and those with a gap of over 6 eV were about 1.2 eV off. The work and the dipole are unchecked. About a fifth of the library was added after this comparison: most of its magnets, ordered alloys and semimetals, every crystal of over 24 atoms, and those with Pr, Nd or a noble gas.", "properties": {"valence offset": {"bar": "missed, with a mean error in a change of 0.92 eV, against a bar of 0.35 and 1.76 for predicting no change", "least_change_taken_as_resolved": "0.95 eV"}, "conduction offset": {"bar": "missed, with a mean error in a change of 0.70 eV, against a bar of 0.35 and 1.42 for predicting no change", "least_change_taken_as_resolved": "0.95 eV"}}}, "known_limit": "Our DFT code often warns that a k-mesh, which is shifted off Γ, lacks the crystal's symmetry. For 107 bulk crystals with that warning, the HSE06 gaps were within 0.1 eV of VASP's. Its effect on the slabs is untested.", "warnings": ["Nothing tests how far the two crystals would react in time, or whether this interface could be grown. Other faces, endings or oxygen contents can give very different values."], "caution": "Some of these results are doubtful; see the notes after them.", "substrate": {"formula": "BaTiO3", "space_group": "P4mm", "lattice_lengths_A": [3.976, 3.976, 4.038], "face": "(110)", "cells_in_the_ending": 1, "outer_planes_before_relaxing": "O, BaTiO at 1.4 Å, O₂ at 2.8 Å (the cut goes through a plane of O₂, and leaves it partly filled, with O)", "on_the_relaxed_bare_face": "each element's outermost atom lies at a depth of 0.0 Å for O, 1.0 Å for Ba and 1.2 Å for Ti", "hse06_gap_eV": 3.28, "r2scan_rvv10_gap_without_spin_orbit_coupling_eV": 2.21, "spin_orbit_coupling_included": true, "bare_ionisation_energy_eV": 6.91, "bare_electron_affinity_eV": 3.62}, "film": {"formula": "Cs2PtCl6", "space_group": "Fm-3m", "lattice_lengths_A": [10.153, 10.153, 10.153], "face": "(110)", "cells_in_the_ending": 1, "outer_planes_before_relaxing": "Cl₂, Cs₂PtCl₂ at 1.7 Å (the cut goes through a plane of Cl₄, and leaves it partly filled, with Cl₂)", "on_the_relaxed_bare_face": "each element's outermost atom lies at a depth of 0.0 Å for Cl, 1.7 Å for Pt and 1.7 Å for Cs", "note": "The lattice lengths are the unstrained crystal's, and the bare levels the strained film's.", "hse06_gap_eV": 3.15, "r2scan_rvv10_gap_without_spin_orbit_coupling_eV": 2.18, "spin_orbit_coupling_included": true, "bare_ionisation_energy_eV": 7.86, "bare_electron_affinity_eV": 4.71}, "fit": "1 cell of Cs₂PtCl₆(110) on 3 of BaTiO₃(110), with [1-10] along [1-11], in 68.1 Å² and 159 atoms; the film is strained by −2.6% and −4.1% in the plane and +2.9% along its normal", "values": {"valence_offset_eV": -1.11, "conduction_offset_eV": -1.24, "work_of_separation_J_per_m2": 0.49, "shortest_distance_across_A": 2.89, "interface_dipole_eV": -0.15, "alignment": "staggered (type II), with the lower conduction edge in Cs₂PtCl₆ and the higher valence edge in BaTiO₃"}, "standard_errors": {}, "definitions": {"valence_offset_eV": "The film's valence edge less the substrate's.", "conduction_offset_eV": "The film's conduction edge less the substrate's.", "work_of_separation_J_per_m2": "The energy to part the interface into two relaxed slabs, with the film still strained.", "shortest_distance_across_A": "The shortest distance between an atom of the substrate and one of the film.", "interface_dipole_eV": "How far joining raises the film's levels against the substrate's, from where a common vacuum level puts them."}, "search": ["the learned potential PET-MAD, with D3's dispersion, relaxed 32 placings, and has a work of separation of 0.59 J/m² for this one", "BaTiO₃ ends, before relaxing and in one cell of its face, in O, BaTiO at 1.4 Å, O₂ at 2.8 Å (the cut goes through a plane of O₂, and leaves it partly filled, with O)", "Cs₂PtCl₆ ends, before relaxing and in one cell of its face, in Cl₂, Cs₂PtCl₂ at 1.7 Å (the cut goes through a plane of Cl₄, and leaves it partly filled, with Cl₂)"], "other_endings": [], "bonding": "shortest distance across 2.89 Å (Cs–O, the film's atom first); contacts within 1.17 times their covalent radii and 0.7 Å of both atoms' shortest: Cs–O 2.9 per nm² at 2.89–2.94 Å, Cl–Ba 2.9 per nm² at 3.09 Å", "structure": {"cell_A": [[4.038, 5.623, 0.0], [-8.076, 5.623, 0.0], [0.0, 0.0, 56.0]], "symbols": "O Ba Ti O O O Ba Ti O O O Ba Ti O O O Ba Ti O O O Ba Ti O O O Ba Ti O O O Ba Ti O O O Ba Ti O O O Ba Ti O O O Ba Ti O O O Ba Ti O O O Ba Ti O O O Ba Ti O O O Ba Ti O O O Ba Ti O O O Ba Ti O O O Ba Ti O O O Ba Ti O O O Ba Ti O O O Ba Ti O O O Ba Ti O O Cl Cl Cs Cs Pt Cl Cl Cl Cl Cl Cl Cs Cs Pt Cl Cl Cl Cl Cl Cl Cs Cs Pt Cl Cl Cl Cl Cl Cl Cs Cs Pt Cl Cl Cl Cl Cl Cl Cs Cs Pt Cl Cl Cl Cl Cl Cl Cs Cs Pt Cl Cl Cl Cl", "substrate_atoms": 105, "positions_from_the_learned_potential_A": [[-2.06, 7.02, 6.82], [-4.04, 5.62, 7.84], [-1.98, 8.22, 8.09], [-4.11, 2.93, 8.01], [-6.12, 4.35, 9.33], [-2.05, 7.08, 9.49], [-4.02, 8.41, 10.84], [-1.93, 5.54, 10.8], [-0.09, 5.61, 10.8], [-2.06, 7.03, 12.22], [-2.06, 9.84, 12.22], [-4.03, 5.62, 13.63], [-1.95, 8.43, 13.63], [-0.08, 8.43, 13.63], [-2.06, 9.84, 15.04], [-2.06, 7.03, 15.04], [-4.03, 8.43, 16.44], [-1.95, 5.62, 16.44], [-0.08, 5.62, 16.44], [-2.06, 7.03, 17.85], [-2.06, 9.84, 17.85], [-4.03, 5.62, 19.25], [-1.95, 8.43, 19.25], [-0.08, 8.43, 19.25], [-2.06, 9.82, 20.68], [-2.07, 7.04, 20.64], [-4.07, 8.44, 22.04], [-1.92, 5.62, 21.99], [-0.1, 5.66, 22.04], [-2.09, 7.01, 23.41], [-6.11, 4.35, 23.55], [-3.96, 5.61, 25.1], [-1.98, 8.26, 24.76], [-0.08, 8.47, 24.8], [-2.11, 7.24, 26.13], [-6.1, 7.02, 6.82], [-4.04, 11.24, 7.84], [-6.02, 8.22, 8.09], [-4.11, 8.55, 8.01], [1.96, 4.35, 9.33], [-6.09, 7.08, 9.49], [0.02, 2.79, 10.84], [-5.97, 5.54, 10.8], [-4.13, 5.61, 10.8], [-6.1, 7.03, 12.22], [1.97, 4.22, 12.22], [-8.06, 5.62, 13.63], [-5.99, 8.43, 13.63], [-4.12, 8.43, 13.63], [1.97, 4.22, 15.04], [-6.1, 7.03, 15.04], [0.01, 2.81, 16.44], [-5.99, 5.62, 16.44], [-4.12, 5.62, 16.44], [-6.1, 7.03, 17.85], [1.97, 4.22, 17.85], [-8.06, 5.62, 19.25], [-5.99, 8.43, 19.25], [-4.12, 8.43, 19.25], [1.96, 4.21, 20.65], [-6.1, 7.02, 20.61], [0.03, 2.8, 22.03], [-5.96, 5.57, 22.09], [-4.12, 5.61, 22.06], [-6.09, 7.07, 23.35], [1.91, 4.3, 23.51], [-4.05, 11.17, 24.93], [-6.03, 8.16, 24.83], [-4.17, 8.53, 24.81], [-6.07, 6.87, 26.01], [1.97, 7.02, 6.82], [-0.0, 5.62, 7.84], [-1.98, 2.59, 8.09], [-0.07, 2.93, 8.01], [-2.08, 4.35, 9.33], [-2.05, 1.46, 9.49], [0.02, 8.41, 10.84], [2.1, 5.54, 10.8], [3.95, 5.61, 10.8], [1.97, 7.03, 12.22], [-2.06, 4.22, 12.22], [0.01, 5.62, 13.63], [-1.95, 2.81, 13.63], [-0.08, 2.81, 13.63], [-2.06, 4.22, 15.04], [1.97, 7.03, 15.04], [-4.03, 2.81, 16.44], [2.09, 5.62, 16.44], [3.95, 5.62, 16.44], [1.97, 7.03, 17.85], [-2.06, 4.22, 17.85], [0.01, 5.62, 19.25], [-1.95, 2.81, 19.25], [-0.08, 2.81, 19.25], [-2.06, 4.26, 20.63], [-2.08, 1.48, 20.65], [-4.0, 2.81, 22.06], [2.07, 5.6, 22.21], [3.93, 5.62, 22.1], [1.96, 6.97, 23.59], [-2.02, 4.24, 23.39], [-0.05, 5.73, 25.16], [-1.91, 3.03, 24.79], [-0.02, 2.81, 24.8], [-2.05, 4.15, 26.1], [-4.87, 4.22, 49.17], [-2.97, 6.87, 49.18], [0.1, 6.94, 47.5], [-3.89, 9.78, 47.49], [-3.92, 5.54, 47.52], [-5.82, 6.9, 47.51], [-2.01, 4.19, 47.51], [-2.96, 6.88, 45.84], [-4.87, 4.2, 45.84], [1.2, 4.21, 45.48], [-0.95, 1.26, 45.48], [-5.89, 6.91, 43.8], [-1.94, 4.19, 43.8], [2.14, 5.55, 43.81], [0.23, 6.89, 43.82], [-4.03, 9.82, 43.81], [-0.95, 1.25, 42.14], [1.19, 4.21, 42.14], [-4.87, 4.22, 41.78], [-2.97, 6.88, 41.78], [0.14, 6.93, 40.12], [-3.94, 9.79, 40.12], [-3.92, 5.54, 40.11], [-5.83, 6.88, 40.12], [-2.01, 4.2, 40.12], [-2.97, 6.87, 38.45], [-4.87, 4.21, 38.45], [1.19, 4.22, 38.09], [-0.95, 1.25, 38.09], [-5.91, 6.93, 36.42], [-1.93, 4.16, 36.42], [2.14, 5.54, 36.42], [0.23, 6.88, 36.42], [-4.03, 9.82, 36.42], [-0.95, 1.25, 34.75], [1.19, 4.21, 34.75], [-4.87, 4.22, 34.4], [-2.97, 6.88, 34.4], [0.15, 6.9, 32.78], [-3.94, 9.81, 32.78], [-3.92, 5.55, 32.73], [-5.83, 6.9, 32.71], [-2.01, 4.19, 32.72], [-2.95, 6.91, 31.07], [-4.88, 4.2, 31.06], [1.27, 4.17, 30.59], [-0.99, 1.27, 30.62], [-5.79, 6.93, 29.06], [-2.01, 4.21, 29.11], [2.18, 5.55, 28.95], [0.19, 6.79, 28.87], [-3.9, 9.93, 28.88], [-1.07, 1.44, 27.34], [1.4, 4.08, 27.25]], "relaxed_positions_A": [[-2.06, 7.02, 6.82], [-4.04, 5.62, 7.84], [-1.98, 8.22, 8.09], [-4.11, 2.93, 8.01], [-6.12, 4.35, 9.33], [-2.05, 7.08, 9.49], [-4.02, 8.41, 10.84], [-1.93, 5.54, 10.8], [-0.09, 5.61, 10.8], [-2.06, 7.03, 12.22], [-2.06, 9.84, 12.22], [-4.03, 5.62, 13.63], [-1.95, 8.43, 13.63], [-0.08, 8.43, 13.63], [-2.06, 9.84, 15.04], [-2.06, 7.03, 15.04], [-4.03, 8.43, 16.44], [-1.95, 5.62, 16.44], [-0.08, 5.62, 16.44], [-2.06, 7.03, 17.85], [-2.06, 9.84, 17.85], [-4.03, 5.62, 19.25], [-1.95, 8.43, 19.25], [-0.08, 8.43, 19.25], [-2.06, 9.82, 20.69], [-2.07, 7.04, 20.65], [-4.07, 8.45, 22.05], [-1.93, 5.63, 21.98], [-0.1, 5.66, 22.06], [-2.09, 7.01, 23.43], [-6.1, 4.35, 23.57], [-3.96, 5.64, 25.05], [-1.97, 8.27, 24.77], [-0.06, 8.45, 24.8], [-2.11, 7.26, 26.16], [-6.1, 7.02, 6.82], [-4.04, 11.24, 7.84], [-6.02, 8.22, 8.09], [-4.11, 8.55, 8.01], [1.96, 4.35, 9.33], [-6.09, 7.08, 9.49], [0.02, 2.79, 10.84], [-5.97, 5.54, 10.8], [-4.13, 5.61, 10.8], [-6.1, 7.03, 12.22], [1.97, 4.22, 12.22], [-8.06, 5.62, 13.63], [-5.99, 8.43, 13.63], [-4.12, 8.43, 13.63], [1.97, 4.22, 15.04], [-6.1, 7.03, 15.04], [0.01, 2.81, 16.44], [-5.99, 5.62, 16.44], [-4.12, 5.62, 16.44], [-6.1, 7.03, 17.85], [1.97, 4.22, 17.85], [-8.06, 5.62, 19.25], [-5.99, 8.43, 19.25], [-4.12, 8.43, 19.25], [1.96, 4.21, 20.67], [-6.09, 7.02, 20.63], [0.02, 2.8, 22.04], [-5.96, 5.57, 22.07], [-4.11, 5.61, 22.08], [-6.09, 7.07, 23.37], [1.91, 4.31, 23.53], [-4.05, 11.19, 24.89], [-6.04, 8.18, 24.83], [-4.17, 8.55, 24.82], [-6.07, 6.9, 26.04], [1.97, 7.02, 6.82], [-0.0, 5.62, 7.84], [-1.98, 2.59, 8.09], [-0.07, 2.93, 8.01], [-2.08, 4.35, 9.33], [-2.05, 1.46, 9.49], [0.02, 8.41, 10.84], [2.1, 5.54, 10.8], [3.95, 5.61, 10.8], [1.97, 7.03, 12.22], [-2.06, 4.22, 12.22], [0.01, 5.62, 13.63], [-1.95, 2.81, 13.63], [-0.08, 2.81, 13.63], [-2.06, 4.22, 15.04], [1.97, 7.03, 15.04], [-4.03, 2.81, 16.44], [2.09, 5.62, 16.44], [3.95, 5.62, 16.44], [1.97, 7.03, 17.85], [-2.06, 4.22, 17.85], [0.01, 5.62, 19.25], [-1.95, 2.81, 19.25], [-0.08, 2.81, 19.25], [-2.06, 4.26, 20.65], [-2.07, 1.47, 20.67], [-4.0, 2.81, 22.06], [2.07, 5.6, 22.18], [3.94, 5.62, 22.1], [1.97, 6.97, 23.58], [-2.02, 4.25, 23.42], [-0.06, 5.7, 25.05], [-1.96, 3.03, 24.79], [-0.03, 2.82, 24.85], [-2.08, 4.14, 26.13], [-4.86, 4.25, 49.14], [-2.96, 6.9, 49.14], [0.11, 6.96, 47.46], [-3.88, 9.8, 47.45], [-3.91, 5.57, 47.48], [-5.81, 6.93, 47.47], [-2.0, 4.21, 47.47], [-2.95, 6.91, 45.8], [-4.86, 4.23, 45.81], [1.21, 4.24, 45.45], [-0.94, 1.29, 45.45], [-5.88, 6.93, 43.77], [-1.93, 4.21, 43.77], [2.15, 5.57, 43.77], [0.24, 6.92, 43.78], [-4.02, 9.85, 43.77], [-0.94, 1.28, 42.1], [1.2, 4.24, 42.11], [-4.85, 4.25, 41.75], [-2.96, 6.91, 41.75], [0.15, 6.95, 40.08], [-3.93, 9.82, 40.08], [-3.91, 5.57, 40.08], [-5.82, 6.91, 40.08], [-2.0, 4.23, 40.08], [-2.96, 6.9, 38.41], [-4.85, 4.24, 38.41], [1.2, 4.25, 38.05], [-0.94, 1.28, 38.05], [-5.9, 6.95, 36.39], [-1.91, 4.19, 36.39], [2.15, 5.57, 36.38], [0.24, 6.91, 36.39], [-4.02, 9.85, 36.38], [-0.94, 1.28, 34.72], [1.2, 4.24, 34.72], [-4.85, 4.25, 34.36], [-2.96, 6.91, 34.36], [0.17, 6.92, 32.69], [-3.94, 9.85, 32.69], [-3.91, 5.58, 32.7], [-5.81, 6.93, 32.7], [-2.0, 4.23, 32.7], [-2.95, 6.93, 31.05], [-4.87, 4.24, 31.04], [1.25, 4.19, 30.66], [-0.96, 1.32, 30.67], [-5.81, 6.96, 28.98], [-1.98, 4.26, 29.01], [2.16, 5.58, 29.02], [0.21, 6.86, 29.01], [-3.95, 9.93, 28.96], [-1.06, 1.41, 27.4], [1.32, 4.17, 27.35]], "largest_force_eV_per_A": 0.052}, "notes_on_the_results": {"warnings": ["BaTiO₃'s bare levels, and so the dipole, are those of its partly filled plane, and may be far from a real surface's. So may the line-up, where the crystals hardly bond.", "Cs₂PtCl₆'s bare levels, and so the dipole, are those of its partly filled plane, and may be far from a real surface's. So may the line-up, where the crystals hardly bond.", "The joined cell has rearranged, moving an atom of O in BaTiO₃ by 2.7 Å, and another search could end elsewhere."]}, "run_times": ["structure search with the learned potential PET-MAD and D3 (159 atoms): 424 s on 16 vCPUs (AMD EPYC).", "r²SCAN+rVV10 potentials and edges of a bulk crystal in our DFT code, 2 runs (5 to 9 atoms): 7 to 8 s each on 16 vCPUs (AMD EPYC, Intel Xeon).", "HSE06 band edges of a bulk crystal in our DFT code, 2 runs (5 to 9 atoms): 10 to 14 s each on 16 vCPUs (AMD EPYC, Intel Xeon).", "r²SCAN+rVV10 relaxation of a slab in our DFT code, 3 runs (54 to 159 atoms): 55 to 904 s each on 16 vCPUs (AMD EPYC, Intel Xeon).", "r²SCAN+rVV10 single point of a slab in our DFT code, 3 runs (54 to 159 atoms): 44 to 282 s each on 16 vCPUs (AMD EPYC, Intel Xeon)."]}